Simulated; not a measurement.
{"material": "I4/mmm ZrH₂(101) on R-3m BaTiF₆(11-20)", "family": "metals on semiconductors and insulators", "design": {"substrate": "BaTiF6", "film": "ZrH2", "fit": 1}, "method": "One abrupt interface between two stoichiometric slabs in vacuum, at 0 K, with the film strained to the substrate. Each crystal was relaxed beforehand in r²SCAN+rVV10 in VASP. The learned potential PET-MAD ranked its faces and endings, and with D3 chose the arrangement, and but for a ferromagnet set the film's thinning and inner displacements and each slab's far face, which DFT holds as they are. r²SCAN+rVV10 in our DFT code (PAW, 480 eV, dipole correction) relaxed up to 6 Å on each side of the interface, and the same atoms of each slab alone, for up to three pairs of endings. The values are those of the pair with the highest work of separation less what its two cuts cost in the potential. Band edges are those of the unstrained bulk crystals in HSE06, plus any spin–orbit shift from r²SCAN in VASP, lined up by the atoms' potentials in each slab's middle, and followed to the interface along any field there.", "check_against_measurements": {"summary": "The barriers were compared with published measurements on 249 pairs, whatever face was measured and with a pair's two barriers related by its measured gap, and were 0.45 eV off for electrons and 0.53 for holes (root mean square), with the largest misses on wide gaps. Their differences between two substrates under one metal beat predicting none, though for electrons only narrowly without the gaps of over 5 eV, but those between two metals on one substrate didn't: they were 0.44 eV off against 0.38, though 70% of those measured at 0.2 eV or more had the right sign. The works were compared with those of 62 pairs, mostly from liquid drops on ceramics or glass and then raised by 28% (the median by which the solid metals' calculated surface energies exceed their liquids' measured surface tensions), and were 0.76 J/m² too high on average, most of all on nitrides, SiC and diamond, and their differences were worse than predicting none (1.04 against 0.54 J/m²). The dipole is unchecked. Where two metals' barriers were calculated to differ by 0.65 eV or more, the measured difference was typically a third of that, so a ranking of metals is the calculation's, and may not hold in real contacts. The 25 electron barriers that were calculated at 0.6 eV or less, with 1.5 eV or more for holes, were 0.5 eV too low on average. About a fifth of the library was added after this comparison: most of its magnets, ordered alloys and semimetals, every crystal of over 24 atoms, and those with Pr, Nd or a noble gas. Eleven electron barriers with those metals, seven of them Cr's, were then 0.77 eV off, or 0.43 without Cr on BN, which was 2.2 eV too low. Three more were stopped unfinished.", "properties": {"electron barrier": {"bar": "missed, with an error in a change of substrate of 0.63 eV, against a bar of 0.40 and 1.31 for predicting no change", "least_change_taken_as_resolved": "0.65 eV"}, "hole barrier": {"bar": "missed, with an error in a change of substrate of 0.80 eV, against a bar of 0.40 and 1.71 for predicting no change", "least_change_taken_as_resolved": "0.8 eV"}}, "failed": {"a barrier's change between two metals on one substrate": "an error of 0.44 eV, against a bar of 0.40 and 0.38 for predicting no change", "work of separation": "an error in a change of 1.04 J/m², against a bar of 0.45 and 0.54 for predicting no change"}}, "known_limit": "Against measurements of liquid metals on crystals with a gap, this method's works of separation did worse than predicting no change. They are those of ideal, clean faces, and can be many times the measured ones, above all on diamond, SiC and nitrides.", "warnings": ["Nothing tests whether the two crystals would react, or whether this interface could be grown. Other faces, endings or oxygen contents can give very different values."], "caution": "Some of these results are doubtful; see the notes after them.", "substrate": {"formula": "BaTiF6", "space_group": "R-3m", "lattice_lengths_A": [7.346, 7.346, 7.177], "face": "(11-20)", "cells_in_the_ending": 1, "outer_planes_before_relaxing": "F₂, BaTiF₂ at 1.3 Å, F₂ at 2.6 Å", "hse06_gap_eV": 6.64, "spin_orbit_coupling_included": true, "bare_ionisation_energy_eV": 10.69, "bare_electron_affinity_eV": 4.05}, "film": {"formula": "ZrH2", "space_group": "I4/mmm", "lattice_lengths_A": [3.508, 3.508, 4.443], "face": "(101)", "cells_in_the_ending": 1, "outer_planes_before_relaxing": "H, Zr at 0.7 Å, H at 1.4 Å, H at 2.8 Å", "bare_work_function_eV": 3.69}, "fit": "6 cells of ZrH₂(101) on 2 of BaTiF₆(11-20), with [010] along [0001], in 60.9 Å² and 152 atoms; the film is strained by +4.9% and −2.6% in the plane and −1.3% along its normal", "values": {"electron_barrier_eV": 0.54, "hole_barrier_eV": 6.1, "work_of_separation_J_per_m2": 0.82, "shortest_distance_across_A": 2.16, "interface_dipole_eV": -0.9}, "standard_errors": {"electron_barrier_eV": 0.2, "hole_barrier_eV": 0.2}, "definitions": {"electron_barrier_eV": "The substrate's conduction edge less the Fermi level.", "hole_barrier_eV": "The Fermi level less the substrate's valence edge.", "work_of_separation_J_per_m2": "The energy to part the interface into two relaxed slabs, with the film still strained.", "shortest_distance_across_A": "The shortest distance between an atom of the substrate and one of the film.", "interface_dipole_eV": "How far joining raises the film's levels against the substrate's, from where a common vacuum level puts them.", "standard_errors": "Rough allowances for tied endings, a field in a slab or charge in r²SCAN's bands. They aren't statistical, and leave out the method's own error."}, "search": ["the learned potential PET-MAD, with D3's dispersion, relaxed 32 placings, and has a work of separation of 1.02 J/m² for this one", "BaTiF₆ ends, before relaxing and in one cell of its face, in F₂, BaTiF₂ at 1.3 Å, F₂ at 2.6 Å", "ZrH₂ ends, before relaxing and in one cell of its face, in H, Zr at 0.7 Å, H at 1.4 Å, H at 2.8 Å"], "other_endings": [], "bonding": "shortest distance across 2.16 Å (Zr–F, the film's atom first); contacts within 1.17 times their covalent radii and 0.7 Å of both atoms' shortest: Zr–F 9.9 per nm² at 2.16–2.31 Å", "structure": {"cell_A": [[3.526, 6.251, 0.0], [-6.213, 6.251, 0.0], [0.0, 0.0, 43.2]], "symbols": "F F Ba Ti F F F F F F Ba Ti F F F F F F Ba Ti F F F F F F Ba Ti F F F F F F Ba Ti F F F F F F Ba Ti F F F F F F Ba Ti F F F F F F Ba Ti F F F F F F Ba Ti F F F F F F Ba Ti F F F F H Zr H H Zr H H Zr H H Zr H H Zr H H Zr H H Zr H H Zr H H Zr H H Zr H H Zr H H Zr H H Zr H H Zr H H Zr H H Zr H H Zr H H Zr H H Zr H H Zr H H Zr H H Zr H H Zr H H Zr H", "substrate_atoms": 80, "positions_from_the_learned_potential_A": [[-3.3, 10.16, 7.28], [0.61, 2.34, 7.29], [-1.34, 6.25, 8.69], [-4.45, 9.38, 8.48], [-3.58, 7.69, 8.49], [0.9, 4.81, 8.5], [0.62, 2.49, 9.86], [-3.29, 10.01, 9.85], [-2.58, 6.87, 11.0], [-0.11, 5.63, 11.0], [-0.67, 3.13, 12.29], [1.09, 6.25, 12.29], [1.84, 4.53, 12.29], [-4.52, 7.97, 12.29], [-0.12, 5.63, 13.58], [-2.57, 6.87, 13.58], [-3.24, 9.99, 14.67], [0.56, 2.51, 14.67], [-1.34, 6.25, 15.96], [-4.45, 9.38, 15.96], [-3.7, 7.66, 15.96], [1.02, 4.84, 15.96], [0.56, 2.51, 17.25], [-3.24, 9.99, 17.25], [-2.57, 6.87, 18.34], [-0.12, 5.63, 18.34], [-0.69, 3.14, 19.51], [1.08, 6.28, 19.6], [1.9, 4.61, 19.78], [-4.56, 7.97, 19.7], [-0.21, 5.56, 20.8], [-2.71, 6.9, 21.03], [-3.21, 9.43, 22.39], [0.44, 2.84, 22.38], [0.17, 0.32, 23.06], [1.68, 3.65, 23.54], [-4.55, 8.26, 24.62], [1.44, 5.38, 22.81], [0.24, 4.38, 24.73], [-3.24, 10.81, 24.73], [-1.96, 3.91, 7.28], [-0.74, 8.59, 7.29], [-6.21, 6.25, 8.69], [-3.1, 3.13, 8.48], [1.29, 7.69, 8.49], [-3.97, 4.81, 8.5], [-0.73, 8.74, 9.86], [-1.95, 3.76, 9.85], [2.29, 6.87, 11.0], [-4.98, 5.63, 11.0], [-2.02, 9.38, 12.29], [-3.78, 6.25, 12.29], [-3.03, 4.53, 12.29], [0.35, 7.97, 12.29], [-4.98, 5.63, 13.58], [2.3, 6.87, 13.58], [-1.9, 3.74, 14.67], [-0.79, 8.76, 14.67], [-6.21, 6.25, 15.96], [-3.11, 3.13, 15.96], [1.16, 7.66, 15.96], [-3.85, 4.84, 15.96], [-0.79, 8.76, 17.25], [-1.9, 3.74, 17.25], [2.3, 6.87, 18.34], [-4.98, 5.63, 18.34], [-2.03, 9.38, 19.56], [-3.79, 6.26, 19.6], [-3.01, 4.57, 19.75], [0.27, 7.96, 19.64], [-5.06, 5.61, 20.87], [2.25, 7.06, 20.9], [-1.99, 3.72, 22.73], [-0.19, 8.28, 22.42], [-1.21, 6.1, 23.08], [0.18, 9.41, 23.92], [1.64, 8.04, 24.53], [-1.06, 10.61, 23.22], [-1.33, 8.22, 24.64], [-2.86, 4.93, 24.76], [1.35, 6.79, 35.92], [2.94, 5.72, 35.08], [-0.16, 7.71, 34.46], [3.07, 5.49, 33.07], [-0.04, 7.46, 32.34], [1.58, 6.35, 31.68], [0.06, 7.27, 30.29], [1.67, 6.16, 29.64], [-2.93, 11.28, 28.96], [1.71, 6.0, 27.53], [0.09, 4.83, 26.94], [0.16, 6.79, 26.19], [-0.13, 9.91, 35.92], [-2.06, 2.6, 35.08], [-1.65, 10.84, 34.46], [-1.94, 2.36, 33.07], [-1.52, 10.59, 32.34], [0.1, 9.47, 31.68], [-1.42, 10.39, 30.3], [0.2, 9.27, 29.65], [-1.73, 1.9, 28.9], [0.26, 9.13, 27.58], [-1.34, 8.03, 26.85], [-1.26, 10.09, 26.31], [-0.41, 3.66, 35.92], [1.18, 2.6, 35.08], [-1.93, 4.58, 34.46], [1.3, 2.36, 33.07], [-1.8, 4.34, 32.34], [-0.18, 3.22, 31.68], [-1.7, 4.15, 30.3], [-0.09, 3.02, 29.64], [-4.7, 8.14, 28.95], [-0.07, 2.8, 27.53], [1.78, 7.99, 26.78], [-1.54, 3.76, 26.37], [-5.14, 6.79, 35.92], [-3.55, 5.72, 35.08], [-0.44, 1.46, 34.46], [-3.43, 5.49, 33.07], [-0.32, 1.21, 32.34], [-4.91, 6.35, 31.68], [-0.22, 1.02, 30.29], [-4.82, 6.15, 29.65], [-3.21, 5.02, 28.98], [-4.76, 5.98, 27.56], [-2.89, 11.12, 26.92], [-0.08, 0.62, 26.16], [-1.9, 6.79, 35.92], [-0.3, 5.72, 35.08], [-3.41, 7.71, 34.46], [-0.18, 5.49, 33.07], [-3.29, 7.46, 32.34], [-1.67, 6.35, 31.68], [-3.19, 7.27, 30.3], [-1.57, 6.16, 29.64], [0.03, 5.03, 28.97], [-1.5, 6.02, 27.54], [-3.12, 4.88, 26.91], [-3.02, 6.92, 26.26], [-3.38, 9.91, 35.92], [-1.79, 8.85, 35.08], [1.32, 4.58, 34.46], [-1.66, 8.61, 33.07], [1.44, 4.34, 32.34], [-3.15, 9.47, 31.68], [1.54, 4.15, 30.3], [-3.05, 9.27, 29.65], [-1.44, 8.15, 28.94], [-2.98, 9.09, 27.54], [-4.64, 7.96, 26.91], [1.69, 3.72, 26.53]], "relaxed_positions_A": [[-3.3, 10.16, 7.28], [0.61, 2.34, 7.29], [-1.34, 6.25, 8.69], [-4.45, 9.38, 8.48], [-3.58, 7.69, 8.49], [0.9, 4.81, 8.5], [0.62, 2.49, 9.86], [-3.29, 10.01, 9.85], [-2.58, 6.87, 11.0], [-0.11, 5.63, 11.0], [-0.67, 3.13, 12.29], [1.09, 6.25, 12.29], [1.84, 4.53, 12.29], [-4.52, 7.97, 12.29], [-0.12, 5.63, 13.58], [-2.57, 6.87, 13.58], [-3.24, 9.99, 14.67], [0.56, 2.51, 14.67], [-1.34, 6.25, 15.96], [-4.45, 9.38, 15.96], [-3.7, 7.66, 15.96], [1.02, 4.84, 15.96], [0.56, 2.51, 17.25], [-3.24, 9.99, 17.25], [-2.57, 6.87, 18.34], [-0.12, 5.63, 18.34], [-0.69, 3.15, 19.59], [1.08, 6.28, 19.62], [1.9, 4.6, 19.78], [-4.56, 7.99, 19.7], [-0.23, 5.56, 20.8], [-2.68, 6.9, 21.04], [-3.21, 9.44, 22.3], [0.45, 2.85, 22.32], [0.17, 0.35, 23.11], [1.69, 3.67, 23.48], [-4.51, 8.32, 24.61], [1.45, 5.41, 22.77], [0.27, 4.35, 24.69], [-3.26, 10.78, 24.71], [-1.96, 3.91, 7.28], [-0.74, 8.59, 7.29], [-6.21, 6.25, 8.69], [-3.1, 3.13, 8.48], [1.29, 7.69, 8.49], [-3.97, 4.81, 8.5], [-0.73, 8.74, 9.86], [-1.95, 3.76, 9.85], [2.29, 6.87, 11.0], [-4.98, 5.63, 11.0], [-2.02, 9.38, 12.29], [-3.78, 6.25, 12.29], [-3.03, 4.53, 12.29], [0.35, 7.97, 12.29], [-4.98, 5.63, 13.58], [2.3, 6.87, 13.58], [-1.9, 3.74, 14.67], [-0.79, 8.76, 14.67], [-6.21, 6.25, 15.96], [-3.11, 3.13, 15.96], [1.16, 7.66, 15.96], [-3.85, 4.84, 15.96], [-0.79, 8.76, 17.25], [-1.9, 3.74, 17.25], [2.3, 6.87, 18.34], [-4.98, 5.63, 18.34], [-2.03, 9.38, 19.67], [-3.79, 6.26, 19.62], [-3.02, 4.55, 19.76], [0.27, 7.97, 19.63], [-5.07, 5.62, 20.89], [2.26, 7.08, 20.91], [-1.99, 3.74, 22.7], [-0.18, 8.28, 22.41], [-1.16, 6.1, 23.11], [0.18, 9.42, 23.89], [1.65, 8.09, 24.49], [-1.07, 10.61, 23.23], [-1.35, 8.27, 24.62], [-2.83, 4.92, 24.73], [1.25, 6.79, 35.91], [2.84, 5.73, 35.07], [-0.27, 7.71, 34.45], [2.96, 5.49, 33.06], [-0.14, 7.47, 32.33], [1.48, 6.35, 31.67], [0.02, 7.26, 30.28], [1.64, 6.13, 29.62], [-2.96, 11.25, 28.95], [1.73, 6.01, 27.5], [0.12, 4.82, 26.92], [0.17, 6.76, 26.1], [-0.24, 9.92, 35.91], [-2.17, 2.6, 35.07], [-1.75, 10.84, 34.45], [-2.04, 2.37, 33.06], [-1.63, 10.59, 32.33], [-0.0, 9.48, 31.67], [-1.47, 10.38, 30.29], [0.16, 9.25, 29.62], [-1.76, 1.86, 28.88], [0.26, 9.14, 27.57], [-1.31, 8.03, 26.79], [-1.25, 10.11, 26.21], [-0.52, 3.67, 35.91], [1.08, 2.6, 35.07], [-2.03, 4.59, 34.45], [1.2, 2.37, 33.06], [-1.91, 4.34, 32.33], [-0.28, 3.23, 31.67], [-1.75, 4.14, 30.29], [-0.13, 2.99, 29.63], [-4.73, 8.11, 28.94], [-0.06, 2.8, 27.52], [1.79, 8.02, 26.74], [-1.51, 3.76, 26.3], [-5.25, 6.79, 35.91], [-3.65, 5.73, 35.07], [-0.54, 1.46, 34.45], [-3.53, 5.49, 33.06], [-0.42, 1.22, 32.33], [-5.01, 6.35, 31.67], [-0.27, 1.0, 30.28], [-4.85, 6.12, 29.63], [-3.24, 4.99, 28.95], [-4.75, 5.98, 27.54], [-2.86, 11.12, 26.9], [-0.05, 0.61, 26.11], [-2.0, 6.79, 35.91], [-0.4, 5.73, 35.07], [-3.51, 7.71, 34.45], [-0.28, 5.49, 33.06], [-3.39, 7.47, 32.33], [-1.77, 6.35, 31.67], [-3.23, 7.26, 30.29], [-1.61, 6.13, 29.62], [-0.0, 4.99, 28.97], [-1.49, 6.02, 27.53], [-3.11, 4.87, 26.87], [-3.0, 6.9, 26.22], [-3.48, 9.92, 35.91], [-1.89, 8.85, 35.07], [1.22, 4.59, 34.45], [-1.77, 8.62, 33.06], [1.34, 4.34, 32.33], [-3.25, 9.48, 31.67], [1.5, 4.13, 30.29], [-3.08, 9.24, 29.64], [-1.47, 8.12, 28.9], [-2.95, 9.1, 27.51], [-4.62, 7.96, 26.9], [1.71, 3.71, 26.5]], "largest_force_eV_per_A": 0.024}, "notes_on_the_results": {"warnings": ["Alone, the slab of BaTiF₆ carries a field, by which its bare levels were moved 0.12 eV.", "The Fermi level has reached r²SCAN's own conduction band, whose carriers hold it back, so the barriers are less sure. The edges are read just behind the relaxed atoms.", "The interface has rearranged, moving an atom of F in BaTiF₆ by 1.9 Å. The work includes that, and another search could end elsewhere."]}, "run_times": ["structure search with the learned potential PET-MAD and D3 (152 atoms): 348 s on 16 vCPUs (AMD EPYC).", "r²SCAN+rVV10 potentials and edges of a bulk crystal in our DFT code (8 atoms): 5 s on 16 vCPUs (AMD EPYC).", "HSE06 band edges of a bulk crystal in our DFT code (8 atoms): 7 s on 16 vCPUs (AMD EPYC).", "r²SCAN+rVV10 relaxation of a slab in our DFT code, 3 runs (72 to 152 atoms): 44 to 192 s each on 16 vCPUs (AMD EPYC, Intel Xeon).", "r²SCAN+rVV10 single point of a slab in our DFT code, 3 runs (72 to 152 atoms): 34 to 351 s each on 16 vCPUs (AMD EPYC)."]}